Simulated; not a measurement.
{"formula": "Ti8NiPd3", "space_group": "P4/mmm", "property": "plasma frequency and Fermi velocity", "method": {"name": "r²SCAN", "program": "The DFT code and BoltzTraP2 26.3.1", "known_error": "In our tests on 28 metals, its plasma frequencies missed the measured ones by 13% in the median and were mostly too high, most of all in the magnets Fe and FeSn, at 1.7 and 2.6 times the measured."}, "notes": ["BoltzTraP2 interpolated the bands from 306 irreducible k-points. The sums over the Fermi surface are at 300 K, without spin–orbit coupling. The plasma frequency is Drude's, unscreened. All electrons are taken to have one mean free path λ, which isn't calculated. Correlations that make electrons heavier are left out."], "structure": {"cell": {"a": 3.07, "c": 19.826}, "sites": [["Ti", "2g", 0, 0, 0.1619], ["Ti", "2g", 0, 0, 0.3291], ["Ti", "2h", 0.5, 0.5, 0.0745], ["Ti", "2h", 0.5, 0.5, 0.4165], ["Ni", "1a", 0, 0, 0], ["Pd", "1b", 0, 0, 0.5], ["Pd", "2h", 0.5, 0.5, 0.2457]], "relaxed_in": "r²SCAN", "starting_structure": "a guess, made by putting other elements into another crystal's structure, and relaxing or resizing it with learned potentials"}, "values": {"plasma_frequency_eV": 4.2, "rms_fermi_velocity_1e5_m_per_s": 4.18, "resistivity_times_mean_free_path_1e-16_ohm_m2": 12.0, "lowest_plasma_frequency_eV": 3.21, "highest_plasma_frequency_eV": 4.61, "resistivity_times_mean_free_path_along_best_axis_1e-16_ohm_m2": 9.97, "resistivity_times_mean_free_path_along_worst_axis_1e-16_ohm_m2": 19.9}, "ground_state": {"method": "r²SCAN", "program": "dft", "energy_above_hull_meV_per_atom": 3, "magnetic_order": "none"}, "notes_on_the_results": {"notes": ["The plasma frequency is 4.61 eV in the ab plane and 3.21 along c, with a root mean square of 4.20. On their own k-mesh, these sums have 0.60 states per eV and atom at the Fermi level.", "The resistivity times λ is 9.97 × 10⁻¹⁶ Ω m² in the ab plane and 19.9 along c, with a harmonic mean of 12.0."]}, "run_times": {"this_property": ["r²SCAN single point with band energies (12 atoms, 242 k-points, bands at 63 k-points): 25 s on 4 vCPUs (AMD EPYC).", "r²SCAN single point with band energies, 4 runs (12 atoms, 242 k-points): from 15 s (bands at 135 k-points) to 26 s (bands at 320 k-points) on 16 vCPUs (AMD EPYC), summing to 81 s.", "BoltzTraP2, band interpolation and Boltzmann transport, 3 runs (12 atoms, 10 bands): from 5 s (63 irreducible k-points) to 7 s (306 irreducible k-points) on 4 vCPUs (AMD EPYC), summing to 18 s.", "Together these used 24 vCPU-minutes."]}}